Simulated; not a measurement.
{"material": "Fm-3m MgS(100) on Fm-3m ZrO₂(111)", "family": "junctions of semiconductors and insulators", "design": {"substrate": "ZrO2 Fm-3m", "film": "MgS", "fit": 1}, "method": "One abrupt interface between two stoichiometric slabs in vacuum, at 0 K, with the film strained to the substrate. Indices are on the axes of each space group's standard setting. Each crystal was relaxed beforehand in r²SCAN+rVV10 in VASP. The learned potential PET-MAD ranked its faces and endings, and with D3 chose the arrangement, and but for magnetic metals and some other magnets set the film's thinning and inner displacements and each slab's far face, which DFT holds as they are. r²SCAN+rVV10 in our DFT code (PAW, 480 eV, dipole correction) relaxed up to 6 Å on each side of the interface, and the same atoms of each slab alone, for up to three pairs of endings. The values are those of the pair with the highest work of separation less the cost of its two cuts, which is the potential's less what the bare slabs gain in DFT. Band edges are those of the unstrained bulk crystals in HSE06, plus any spin–orbit shift from r²SCAN in VASP, lined up by the atoms' potentials in each slab's middle, and followed to the interface along any field there.", "check_against_measurements": {"summary": "The valence offsets were compared with published measurements on 103 pairs, whatever face was measured, and the conduction offsets on 40, many of them derived from measured gaps. They were 0.91 and 0.93 eV off (root mean square). Half of the valence offsets were within 0.38 eV, but 19 missed by over 1 eV, and the worst by 3.9 eV. Sorted afterwards, those with a face that is said to be made neutral by a partly filled plane, or with a warning of a field, did no better than predicting no change, and those with a gap of over 6 eV were about 1.2 eV off. The work and the dipole are unchecked. About a fifth of the library was added after this comparison: most of its magnets, ordered alloys and semimetals, every crystal of over 24 atoms, and those with Pr, Nd or a noble gas.", "properties": {"valence offset": {"bar": "missed, with a mean error in a change of 0.92 eV, against a bar of 0.35 and 1.76 for predicting no change", "least_change_taken_as_resolved": "0.95 eV"}, "conduction offset": {"bar": "missed, with a mean error in a change of 0.70 eV, against a bar of 0.35 and 1.42 for predicting no change", "least_change_taken_as_resolved": "0.95 eV"}}}, "known_limit": "Our DFT code often warns that a k-mesh, which is shifted off Γ, lacks the crystal's symmetry. For 107 bulk crystals with that warning, the HSE06 gaps were within 0.1 eV of VASP's. Its effect on the slabs is untested.", "warnings": ["Nothing tests how far the two crystals would react in time, or whether this interface could be grown. Other faces, endings or oxygen contents can give very different values."], "substrate": {"formula": "ZrO2", "space_group": "Fm-3m", "lattice_lengths_A": [5.081, 5.081, 5.081], "face": "(111)", "cells_in_the_ending": 1, "outer_planes_before_relaxing": "O, Zr at 0.7 Å, O at 1.5 Å, O at 2.9 Å", "on_the_relaxed_bare_face": "each element's outermost atom lies at a depth of 0.0 Å for O and 0.8 Å for Zr", "hse06_gap_eV": 5.0, "r2scan_rvv10_gap_without_spin_orbit_coupling_eV": 3.89, "spin_orbit_coupling_included": true, "bare_ionisation_energy_eV": 7.88, "bare_electron_affinity_eV": 2.88}, "film": {"formula": "MgS", "space_group": "Fm-3m", "lattice_lengths_A": [5.18, 5.18, 5.18], "face": "(100)", "cells_in_the_ending": 1, "outer_planes_before_relaxing": "MgS, MgS at 2.6 Å", "on_the_relaxed_bare_face": "each element's outermost atom lies at a depth of 0.0 Å for S and 0.2 Å for Mg", "note": "The lattice lengths are the unstrained crystal's, and the bare levels the strained film's.", "hse06_gap_eV": 3.83, "r2scan_rvv10_gap_without_spin_orbit_coupling_eV": 3.46, "spin_orbit_coupling_included": false, "bare_ionisation_energy_eV": 5.99, "bare_electron_affinity_eV": 2.16}, "fit": "5 cells of MgS(100) on 6 of ZrO₂(111), with [011] along [10-1], in 67.1 Å² and 196 atoms; the film is strained by +1.9% and −1.9% in the plane and +0.2% along its normal", "values": {"valence_offset_eV": 1.79, "conduction_offset_eV": 0.63, "work_of_separation_J_per_m2": 0.59, "shortest_distance_across_A": 2.03, "interface_dipole_eV": -0.09, "alignment": "staggered (type II), with the lower conduction edge in ZrO₂ and the higher valence edge in MgS"}, "standard_errors": {}, "definitions": {"valence_offset_eV": "The film's valence edge less the substrate's.", "conduction_offset_eV": "The film's conduction edge less the substrate's.", "work_of_separation_J_per_m2": "The energy to part the interface into two relaxed slabs, with the film still strained.", "shortest_distance_across_A": "The shortest distance between an atom of the substrate and one of the film.", "interface_dipole_eV": "How far joining raises the film's levels against the substrate's, from where a common vacuum level puts them."}, "search": ["the learned potential PET-MAD, with D3's dispersion, relaxed 32 placings, and has a work of separation of 0.67 J/m² for this one", "ZrO₂ ends, before relaxing and in one cell of its face, in O, Zr at 0.7 Å, O at 1.5 Å, O at 2.9 Å", "MgS ends, before relaxing and in one cell of its face, in MgS, MgS at 2.6 Å"], "other_endings": [], "bonding": "shortest distance across 2.03 Å (Mg–O, the film's atom first); contacts within 1.17 times their covalent radii and 0.7 Å of both atoms' shortest: Mg–O 4.5 per nm² at 2.03–2.25 Å, S–Zr 3.0 per nm² at 2.70–2.93 Å, Mg–Zr 1.5 per nm² at 3.60 Å", "structure": {"cell_A": [[3.593, 0.0, 0.0], [0.0, 18.668, 0.0], [0.0, 0.0, 50.4]], "symbols": "O Zr O O Zr O O Zr O O Zr O O Zr O O Zr O O Zr O O Zr O O Zr O O Zr O O Zr O O Zr O O Zr O O Zr O O Zr O O Zr O O Zr O O Zr O O Zr O O Zr O O Zr O O Zr O O Zr O O Zr O O Zr O O Zr O O Zr O O Zr O O Zr O O Zr O O Zr O O Zr O O Zr O O Zr O O Zr O O Zr O O Zr O O Zr O O Zr O O Zr O O Zr O O Zr O Mg S Mg S Mg S Mg S Mg S Mg S Mg S Mg S Mg S Mg S Mg S Mg S Mg S Mg S Mg S Mg S Mg S Mg S Mg S Mg S Mg S Mg S Mg S Mg S Mg S Mg S Mg S Mg S Mg S Mg S Mg S Mg S Mg S Mg S Mg S", "substrate_atoms": 126, "positions_from_the_learned_potential_A": [[0.0, 2.07, 6.57], [3.59, 18.66, 7.37], [1.8, 1.04, 8.11], [0.0, 18.67, 9.52], [1.79, 1.03, 10.26], [0.0, 2.07, 10.99], [1.8, 1.04, 12.46], [0.0, 2.07, 13.19], [3.59, 0.0, 13.93], [0.0, 2.07, 15.39], [0.0, 0.0, 16.13], [1.8, 1.04, 16.86], [0.0, 0.0, 18.33], [1.8, 1.04, 19.06], [0.0, 2.07, 19.79], [1.8, 1.1, 21.28], [0.01, 2.03, 21.99], [3.58, 18.55, 22.6], [0.06, 1.92, 24.13], [3.51, 0.27, 25.36], [2.01, 1.84, 26.17], [1.8, 5.19, 6.57], [1.79, 3.1, 7.37], [0.0, 4.15, 8.11], [1.8, 3.11, 9.52], [3.59, 4.15, 10.26], [1.8, 5.18, 10.99], [3.59, 4.15, 12.46], [1.8, 5.19, 13.19], [1.8, 3.11, 13.93], [1.8, 5.19, 15.39], [1.8, 3.11, 16.13], [3.59, 4.15, 16.86], [1.8, 3.11, 18.33], [3.59, 4.15, 19.06], [1.8, 5.19, 19.79], [0.01, 4.09, 21.22], [1.8, 5.17, 21.92], [1.82, 3.17, 22.72], [1.79, 5.37, 24.07], [1.77, 3.26, 24.8], [3.58, 4.19, 25.34], [0.0, 8.3, 6.57], [3.59, 6.21, 7.37], [1.8, 7.26, 8.11], [0.0, 6.22, 9.52], [1.79, 7.26, 10.26], [0.0, 8.3, 10.99], [1.8, 7.26, 12.46], [0.0, 8.3, 13.19], [3.59, 6.22, 13.93], [0.0, 8.3, 15.39], [3.59, 6.22, 16.13], [1.8, 7.26, 16.86], [3.59, 6.22, 18.33], [1.8, 7.26, 19.06], [0.0, 8.3, 19.79], [1.8, 7.39, 21.31], [3.59, 8.34, 21.96], [3.59, 6.17, 22.59], [0.01, 8.18, 24.08], [3.58, 6.23, 24.75], [1.87, 7.19, 25.85], [1.8, 11.41, 6.57], [1.79, 9.33, 7.37], [0.0, 10.37, 8.11], [1.8, 9.33, 9.52], [3.59, 10.37, 10.26], [1.8, 11.41, 10.99], [3.59, 10.37, 12.46], [1.8, 11.41, 13.19], [1.8, 9.33, 13.93], [1.8, 11.41, 15.39], [1.8, 9.33, 16.13], [3.59, 10.37, 16.86], [1.8, 9.33, 18.33], [3.59, 10.37, 19.06], [1.8, 11.41, 19.79], [3.59, 10.32, 21.23], [1.76, 11.44, 22.03], [1.8, 9.51, 22.89], [1.73, 11.64, 24.48], [1.74, 9.29, 24.95], [3.51, 10.17, 25.6], [0.0, 14.52, 6.57], [3.59, 12.44, 7.37], [1.8, 13.48, 8.11], [0.0, 12.44, 9.52], [1.79, 13.48, 10.26], [0.0, 14.52, 10.99], [1.8, 13.48, 12.46], [0.0, 14.52, 13.19], [3.59, 12.45, 13.93], [0.0, 14.52, 15.39], [3.59, 12.45, 16.13], [1.8, 13.48, 16.86], [3.59, 12.45, 18.33], [1.8, 13.48, 19.06], [0.0, 14.52, 19.79], [1.78, 13.62, 21.43], [3.57, 14.59, 22.06], [3.55, 12.28, 22.77], [0.13, 14.36, 24.14], [3.49, 12.5, 25.06], [2.02, 13.85, 26.02], [1.8, 17.63, 6.57], [1.79, 15.55, 7.37], [0.0, 16.59, 8.11], [1.8, 15.55, 9.52], [3.59, 16.59, 10.26], [1.8, 17.63, 10.99], [3.59, 16.59, 12.46], [1.8, 17.63, 13.19], [1.8, 15.56, 13.93], [1.8, 17.63, 15.39], [1.8, 15.56, 16.13], [3.59, 16.59, 16.86], [1.8, 15.56, 18.33], [0.0, 16.59, 19.06], [1.8, 17.63, 19.79], [0.02, 16.48, 21.23], [1.79, 17.7, 21.95], [1.85, 15.85, 22.98], [1.75, 18.21, 24.7], [1.73, 15.69, 25.03], [3.53, 16.62, 25.54], [2.12, 6.34, 43.64], [0.33, 8.21, 43.83], [0.33, 8.21, 41.22], [2.12, 6.34, 41.14], [2.12, 10.08, 38.57], [0.33, 8.21, 38.57], [0.33, 8.21, 35.98], [2.12, 10.08, 35.98], [2.12, 10.08, 33.38], [0.33, 8.21, 33.38], [0.33, 8.18, 30.76], [2.12, 10.14, 30.85], [2.15, 10.14, 28.39], [0.31, 8.36, 28.26], [2.12, 2.61, 43.64], [0.33, 4.47, 43.83], [0.33, 4.48, 41.22], [2.12, 2.61, 41.14], [2.12, 6.35, 38.57], [0.33, 4.48, 38.57], [0.33, 4.48, 35.98], [2.12, 6.35, 35.98], [2.12, 6.35, 33.38], [0.33, 4.48, 33.38], [0.34, 4.53, 30.65], [2.14, 6.36, 30.79], [2.05, 6.55, 27.93], [0.37, 4.54, 28.16], [2.12, 17.55, 43.64], [0.33, 0.74, 43.83], [0.33, 0.74, 41.22], [2.12, 17.54, 41.14], [2.12, 2.61, 38.57], [0.33, 0.74, 38.57], [0.33, 0.74, 35.98], [2.12, 2.61, 35.98], [2.12, 2.61, 33.38], [0.33, 0.74, 33.38], [0.31, 0.74, 30.78], [2.12, 2.55, 30.68], [2.17, 2.59, 28.04], [0.24, 0.42, 28.05], [2.12, 13.81, 43.64], [0.33, 15.68, 43.83], [0.33, 15.68, 41.22], [2.12, 13.81, 41.14], [2.12, 17.55, 38.57], [0.33, 15.68, 38.57], [0.33, 15.68, 35.98], [2.12, 17.55, 35.98], [2.12, 17.55, 33.38], [0.33, 15.68, 33.38], [0.33, 15.6, 30.81], [2.11, 17.54, 30.89], [2.1, 17.36, 28.47], [0.34, 15.61, 28.32], [2.12, 10.08, 43.64], [0.33, 11.94, 43.83], [0.33, 11.94, 41.22], [2.12, 10.08, 41.14], [2.12, 13.81, 38.57], [0.33, 11.95, 38.57], [0.33, 11.95, 35.98], [2.12, 13.81, 35.98], [2.12, 13.81, 33.38], [0.33, 11.95, 33.38], [0.32, 11.98, 30.79], [2.13, 13.77, 30.8], [2.1, 13.82, 28.05], [0.32, 11.96, 28.03]], "relaxed_positions_A": [[0.0, 2.07, 6.57], [3.59, 18.66, 7.37], [1.8, 1.04, 8.11], [0.0, 18.67, 9.52], [1.79, 1.03, 10.26], [0.0, 2.07, 10.99], [1.8, 1.04, 12.46], [0.0, 2.07, 13.19], [3.59, 0.0, 13.93], [0.0, 2.07, 15.39], [0.0, 0.0, 16.13], [1.8, 1.04, 16.86], [0.0, 0.0, 18.33], [1.8, 1.04, 19.06], [0.0, 2.07, 19.79], [1.8, 1.09, 21.27], [0.01, 2.03, 22.0], [3.58, 18.55, 22.59], [0.06, 1.92, 24.12], [3.51, 0.26, 25.36], [2.0, 1.84, 26.17], [1.8, 5.19, 6.57], [1.79, 3.1, 7.37], [0.0, 4.15, 8.11], [1.8, 3.11, 9.52], [3.59, 4.15, 10.26], [1.8, 5.18, 10.99], [3.59, 4.15, 12.46], [1.8, 5.19, 13.19], [1.8, 3.11, 13.93], [1.8, 5.19, 15.39], [1.8, 3.11, 16.13], [3.59, 4.15, 16.86], [1.8, 3.11, 18.33], [3.59, 4.15, 19.06], [1.8, 5.19, 19.79], [0.01, 4.09, 21.21], [1.8, 5.17, 21.93], [1.82, 3.17, 22.72], [1.8, 5.38, 24.07], [1.78, 3.25, 24.8], [3.59, 4.18, 25.34], [0.0, 8.3, 6.57], [3.59, 6.21, 7.37], [1.8, 7.26, 8.11], [0.0, 6.22, 9.52], [1.79, 7.26, 10.26], [0.0, 8.3, 10.99], [1.8, 7.26, 12.46], [0.0, 8.3, 13.19], [3.59, 6.22, 13.93], [0.0, 8.3, 15.39], [3.59, 6.22, 16.13], [1.8, 7.26, 16.86], [3.59, 6.22, 18.33], [1.8, 7.26, 19.06], [0.0, 8.3, 19.79], [1.8, 7.4, 21.31], [3.59, 8.34, 21.97], [3.59, 6.16, 22.58], [0.02, 8.16, 24.08], [3.58, 6.22, 24.76], [1.88, 7.21, 25.84], [1.8, 11.41, 6.57], [1.79, 9.33, 7.37], [0.0, 10.37, 8.11], [1.8, 9.33, 9.52], [3.59, 10.37, 10.26], [1.8, 11.41, 10.99], [3.59, 10.37, 12.46], [1.8, 11.41, 13.19], [1.8, 9.33, 13.93], [1.8, 11.41, 15.39], [1.8, 9.33, 16.13], [3.59, 10.37, 16.86], [1.8, 9.33, 18.33], [3.59, 10.37, 19.06], [1.8, 11.41, 19.79], [3.59, 10.31, 21.22], [1.76, 11.46, 22.05], [1.8, 9.51, 22.9], [1.74, 11.68, 24.47], [1.75, 9.27, 24.95], [3.52, 10.18, 25.56], [0.0, 14.52, 6.57], [3.59, 12.44, 7.37], [1.8, 13.48, 8.11], [0.0, 12.44, 9.52], [1.79, 13.48, 10.26], [0.0, 14.52, 10.99], [1.8, 13.48, 12.46], [0.0, 14.52, 13.19], [3.59, 12.45, 13.93], [0.0, 14.52, 15.39], [3.59, 12.45, 16.13], [1.8, 13.48, 16.86], [3.59, 12.45, 18.33], [1.8, 13.48, 19.06], [0.0, 14.52, 19.79], [1.79, 13.63, 21.42], [3.58, 14.57, 22.09], [3.56, 12.3, 22.73], [0.11, 14.35, 24.17], [3.49, 12.48, 25.12], [2.0, 13.86, 26.05], [1.8, 17.63, 6.57], [1.79, 15.55, 7.37], [0.0, 16.59, 8.11], [1.8, 15.55, 9.52], [3.59, 16.59, 10.26], [1.8, 17.63, 10.99], [3.59, 16.59, 12.46], [1.8, 17.63, 13.19], [1.8, 15.56, 13.93], [1.8, 17.63, 15.39], [1.8, 15.56, 16.13], [3.59, 16.59, 16.86], [1.8, 15.56, 18.33], [0.0, 16.59, 19.06], [1.8, 17.63, 19.79], [0.01, 16.48, 21.22], [1.79, 17.69, 21.97], [1.84, 15.83, 22.99], [1.75, 18.23, 24.66], [1.74, 15.67, 25.04], [3.54, 16.62, 25.53], [2.11, 6.34, 43.68], [0.31, 8.2, 43.87], [0.31, 8.21, 41.26], [2.11, 6.34, 41.18], [2.11, 10.08, 38.61], [0.31, 8.21, 38.61], [0.31, 8.21, 36.02], [2.11, 10.08, 36.02], [2.11, 10.08, 33.42], [0.31, 8.21, 33.42], [0.32, 8.18, 30.81], [2.1, 10.15, 30.87], [2.13, 10.14, 28.43], [0.3, 8.37, 28.27], [2.11, 2.61, 43.68], [0.31, 4.47, 43.87], [0.31, 4.47, 41.26], [2.11, 2.61, 41.18], [2.11, 6.34, 38.61], [0.31, 4.48, 38.61], [0.31, 4.48, 36.02], [2.11, 6.34, 36.02], [2.11, 6.34, 33.42], [0.31, 4.48, 33.42], [0.32, 4.53, 30.69], [2.12, 6.37, 30.81], [2.04, 6.54, 27.99], [0.35, 4.55, 28.17], [2.11, 17.54, 43.68], [0.31, 0.74, 43.87], [0.31, 0.74, 41.26], [2.11, 17.54, 41.18], [2.11, 2.61, 38.61], [0.31, 0.74, 38.61], [0.31, 0.74, 36.02], [2.11, 2.61, 36.02], [2.11, 2.61, 33.42], [0.31, 0.74, 33.42], [0.3, 0.74, 30.84], [2.1, 2.55, 30.68], [2.15, 2.59, 28.06], [0.23, 0.4, 28.03], [2.11, 13.81, 43.68], [0.31, 15.67, 43.87], [0.31, 15.68, 41.26], [2.11, 13.81, 41.18], [2.11, 17.54, 38.61], [0.31, 15.68, 38.61], [0.31, 15.68, 36.02], [2.11, 17.54, 36.02], [2.11, 17.54, 33.42], [0.31, 15.68, 33.42], [0.32, 15.61, 30.85], [2.1, 17.54, 30.92], [2.08, 17.36, 28.49], [0.33, 15.61, 28.34], [2.11, 10.07, 43.68], [0.31, 11.94, 43.87], [0.31, 11.94, 41.26], [2.11, 10.07, 41.18], [2.11, 13.81, 38.61], [0.31, 11.94, 38.61], [0.31, 11.94, 36.02], [2.11, 13.81, 36.02], [2.11, 13.81, 33.42], [0.31, 11.94, 33.42], [0.31, 11.98, 30.86], [2.11, 13.77, 30.81], [2.08, 13.82, 28.09], [0.28, 11.96, 27.98]], "largest_force_eV_per_A": 0.041}, "run_times": ["structure search with the learned potential PET-MAD and D3 (196 atoms): 500 s on 16 vCPUs (AMD EPYC).", "r²SCAN+rVV10 potentials and edges of a bulk crystal in our DFT code, 2 runs (2 to 3 atoms): 3 s each on 16 vCPUs (AMD EPYC).", "HSE06 band edges of a bulk crystal in our DFT code, 2 runs (2 to 3 atoms): 4 to 7 s each on 16 vCPUs (AMD EPYC, Intel Xeon).", "r²SCAN+rVV10 relaxation of a slab in our DFT code, 3 runs (70 to 196 atoms): 114 to 1,033 s each on 16 vCPUs (AMD EPYC, Intel Xeon).", "r²SCAN+rVV10 single point of a slab in our DFT code, 3 runs (70 to 196 atoms): 73 to 307 s each on 16 vCPUs (AMD EPYC, Intel Xeon)."]}